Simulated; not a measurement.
{"material": "Fm-3m Co₂MnAl(110) on F-43m BAs(110)", "family": "metals on semiconductors and insulators", "design": {"substrate": "BAs", "film": "Co2MnAl", "fit": 1}, "method": "One abrupt interface between two stoichiometric slabs in vacuum, at 0 K, with the film strained to the substrate. Indices are on the axes of each space group's standard setting. Each crystal was relaxed beforehand in r²SCAN+rVV10 in VASP. The learned potential PET-MAD ranked its faces and endings, and with D3 chose the arrangement, and but for magnetic metals and some other magnets set the film's thinning and inner displacements and each slab's far face, which DFT holds as they are. r²SCAN+rVV10 in our DFT code (PAW, 480 eV, dipole correction) relaxed up to 6 Å on each side of the interface, and the same atoms of each slab alone, for up to three pairs of endings. The values are those of the pair with the highest work of separation less the cost of its two cuts, which is the potential's less what the bare slabs gain in DFT. Band edges are those of the unstrained bulk crystals in HSE06, plus any spin–orbit shift from r²SCAN in VASP, lined up by the atoms' potentials in each slab's middle, and followed to the interface along any field there.", "check_against_measurements": {"summary": "The barriers were compared with published measurements on 249 pairs, whatever face was measured and with a pair's two barriers related by its measured gap, and were 0.45 eV off for electrons and 0.53 for holes (root mean square), with the largest misses on wide gaps. Their differences between two substrates under one metal beat predicting none, though for electrons only narrowly without the gaps of over 5 eV, but those between two metals on one substrate didn't: they were 0.44 eV off against 0.38, though 70% of those measured at 0.2 eV or more had the right sign. The works were compared with those of 62 pairs, mostly from liquid drops on ceramics or glass and then raised by 28% (the median by which the solid metals' calculated surface energies exceed their liquids' measured surface tensions), and were 0.76 J/m² too high on average, most of all on nitrides, SiC and diamond, and their differences were worse than predicting none (1.04 against 0.54 J/m²). The dipole is unchecked. Where two metals' barriers were calculated to differ by 0.65 eV or more, the measured difference was typically a third of that, so a ranking of metals is the calculation's, and may not hold in real contacts. The 25 electron barriers that were calculated at 0.6 eV or less, with 1.5 eV or more for holes, were 0.5 eV too low on average. About a fifth of the library was added after this comparison: most of its magnets, ordered alloys and semimetals, every crystal of over 24 atoms, and those with Pr, Nd or a noble gas. Eleven electron barriers with those metals, seven of them Cr's, were then 0.77 eV off, or 0.43 without Cr on BN, which was 2.2 eV too low. Three more were stopped unfinished.", "properties": {"electron barrier": {"bar": "missed, with an error in a change of substrate of 0.63 eV, against a bar of 0.40 and 1.31 for predicting no change", "least_change_taken_as_resolved": "0.65 eV"}, "hole barrier": {"bar": "missed, with an error in a change of substrate of 0.80 eV, against a bar of 0.40 and 1.71 for predicting no change", "least_change_taken_as_resolved": "0.8 eV"}}, "failed": {"a barrier's change between two metals on one substrate": "an error of 0.44 eV, against a bar of 0.40 and 0.38 for predicting no change", "work of separation": "an error in a change of 1.04 J/m², against a bar of 0.45 and 0.54 for predicting no change"}}, "known_limit": "Against measurements of liquid metals on crystals with a gap, this method's works of separation did worse than predicting no change. They are those of ideal, clean faces, and can be many times the measured ones, above all on diamond, SiC and nitrides. Our DFT code often warns that a k-mesh, which is shifted off Γ, lacks the crystal's symmetry. For 107 bulk crystals with that warning, the HSE06 gaps were within 0.1 eV of VASP's. Its effect on the slabs is untested.", "warnings": ["r²SCAN often makes a magnetic metal's moments too large, as it may Co₂MnAl's.", "Nothing tests how far the two crystals would react in time, or whether this interface could be grown. Other faces, endings or oxygen contents can give very different values."], "substrate": {"formula": "BAs", "space_group": "F-43m", "lattice_lengths_A": [4.78, 4.78, 4.78], "face": "(110)", "cells_in_the_ending": 1, "outer_planes_before_relaxing": "BAs, BAs at 1.7 Å", "on_the_relaxed_bare_face": "each element's outermost atom lies at a depth of 0.0 Å for As and 0.5 Å for B", "hse06_gap_eV": 1.75, "r2scan_rvv10_gap_without_spin_orbit_coupling_eV": 1.34, "spin_orbit_coupling_included": true, "bare_ionisation_energy_eV": 5.45, "bare_electron_affinity_eV": 3.69}, "film": {"formula": "Co2MnAl", "space_group": "Fm-3m", "lattice_lengths_A": [5.646, 5.646, 5.646], "face": "(110)", "cells_in_the_ending": 1, "outer_planes_before_relaxing": "Co₂MnAl, Co₂MnAl at 2.0 Å", "on_the_relaxed_bare_face": "each element's outermost atom lies at a depth of 0.0 Å for Co, 0.1 Å for Mn and 0.1 Å for Al", "note": "The lattice lengths are the unstrained crystal's, and the bare levels the strained film's.", "bare_work_function_eV": 4.68}, "fit": "2 cells of Co₂MnAl(110) on 3 of BAs(110), with [001] along [1-1-2], in 48.5 Å² and 132 atoms; the film is strained by +3.7% and +3.7% in the plane and −4.1% along its normal", "values": {"electron_barrier_eV": 1.22, "hole_barrier_eV": 0.54, "work_of_separation_J_per_m2": 2.78, "shortest_distance_across_A": 1.95, "interface_dipole_eV": -0.23}, "standard_errors": {}, "definitions": {"electron_barrier_eV": "The substrate's conduction edge less the Fermi level.", "hole_barrier_eV": "The Fermi level less the substrate's valence edge.", "work_of_separation_J_per_m2": "The energy to part the interface into two relaxed slabs, with the film still strained.", "shortest_distance_across_A": "The shortest distance between an atom of the substrate and one of the film.", "interface_dipole_eV": "How far joining raises the film's levels against the substrate's, from where a common vacuum level puts them."}, "search": ["the learned potential PET-MAD, with D3's dispersion, relaxed 32 placings, and has a work of separation of 2.69 J/m² for this one", "BAs ends, before relaxing and in one cell of its face, in BAs, BAs at 1.7 Å", "Co₂MnAl ends, before relaxing and in one cell of its face, in Co₂MnAl, Co₂MnAl at 2.0 Å", "the potential has no spin, and was given Ni in place of Co and Cr in place of Mn", "in the search, magnetic Co₂MnAl kept its bulk's structure throughout"], "other_endings": [], "bonding": "shortest distance across 1.95 Å (Co–B, the film's atom first); contacts within 1.17 times their covalent radii and 0.7 Å of both atoms' shortest: Co–B 6.2 per nm² at 1.95–2.17 Å, Mn–B 2.1 per nm² at 2.18 Å, Co–As 10.3 per nm² at 2.21–2.64 Å, Al–B 2.1 per nm² at 2.24 Å, Al–As 4.1 per nm² at 2.45–2.76 Å, Mn–As 4.1 per nm² at 2.48–2.65 Å", "magnetism": ["bulk Co₂MnAl is ferromagnetic, with 0.8 µB on Co and 2.9 µB on Mn and 4.1 µB for each formula unit, which came lowest from 10 collinear starts in VASP's r²SCAN before it was relaxed, by 54 meV for each magnetic atom; longer and non-collinear orders weren't tried, and the real crystal's may differ", "in our DFT code's spheres, which differ from VASP's, its magnetic atoms nearest the interface have 1.2 to 1.5 µB on Co and 3.1 to 3.7 µB on Mn, against 1.6 µB on Co and 3.5 µB on Mn at the bare face; inside the slab they have 0.9 µB on Co and 2.9 µB on Mn", "with spins started as in the bulk, the joined cell has 60.9 µB, and its parts 61.6"], "moments_of_the_structures_atoms_bohr_magnetons": [-0.0, -0.0, -0.0, -0.0, -0.0, -0.0, -0.0, -0.0, -0.0, -0.0, -0.0, -0.0, -0.0, -0.0, -0.0, -0.0, -0.0, -0.0, -0.0, -0.0, 0.0, -0.0, 0.0, -0.0, 0.02, 0.01, 0.01, 0.0, -0.0, -0.0, -0.0, -0.0, -0.0, -0.0, -0.0, -0.0, -0.0, -0.0, -0.0, -0.0, -0.0, -0.0, -0.0, -0.0, -0.0, -0.0, -0.0, -0.0, -0.0, -0.0, -0.0, -0.0, 0.0, -0.0, -0.07, 0.01, -0.0, -0.0, -0.0, -0.0, -0.0, -0.0, -0.0, -0.0, -0.0, -0.0, -0.0, -0.0, -0.0, -0.0, -0.0, -0.0, -0.0, -0.0, -0.0, -0.0, -0.0, -0.0, -0.0, -0.0, 0.0, -0.0, -0.05, 0.01, 1.51, 1.5, 3.51, -0.11, 1.05, 1.05, 2.92, -0.1, 0.86, 0.86, 2.91, -0.09, 0.88, 0.9, 2.98, -0.1, 1.12, 1.16, 3.14, -0.1, 1.31, 1.47, 3.07, -0.07, 1.5, 1.5, 3.52, -0.11, 1.04, 1.05, 2.92, -0.1, 0.87, 0.87, 2.91, -0.09, 0.9, 0.89, 2.92, -0.1, 1.16, 1.19, 3.11, -0.09, 1.21, 1.15, 3.66, -0.05], "structure": {"cell_A": [[3.38, 4.78, 0.0], [-6.761, 4.78, 0.0], [0.0, 0.0, 48.0]], "symbols": "B As B As B As B As B As B As B As B As B As B As B As B As B As B As B As B As B As B As B As B As B As B As B As B As B As B As B As B As B As B As B As B As B As B As B As B As B As B As B As B As B As B As Co Co Mn Al Co Co Mn Al Co Co Mn Al Co Co Mn Al Co Co Mn Al Co Co Mn Al Co Co Mn Al Co Co Mn Al Co Co Mn Al Co Co Mn Al Co Co Mn Al Co Co Mn Al", "substrate_atoms": 84, "positions_from_the_learned_potential_A": [[-1.69, 6.9, 7.72], [-3.38, 5.9, 7.19], [-3.38, 9.56, 9.02], [-5.07, 3.61, 9.03], [-1.69, 7.16, 10.74], [-3.38, 5.97, 10.72], [-3.38, 4.78, 12.41], [-1.69, 8.37, 12.41], [-1.69, 7.17, 14.1], [-3.38, 5.98, 14.1], [-3.38, 4.78, 15.79], [-5.07, 3.59, 15.79], [-1.69, 7.17, 17.48], [-3.38, 5.98, 17.48], [-3.38, 9.56, 19.17], [-5.07, 3.59, 19.17], [-1.69, 7.17, 20.86], [-3.38, 5.98, 20.86], [-3.38, 4.78, 22.55], [-5.07, 3.59, 22.55], [-1.69, 7.17, 24.24], [-3.38, 5.98, 24.24], [-3.39, 4.77, 25.94], [-1.7, 8.37, 25.9], [-1.7, 7.1, 27.51], [-3.42, 5.97, 27.64], [-3.43, 4.82, 29.34], [-1.68, 8.18, 29.21], [-5.07, 6.9, 7.72], [-0.0, 1.12, 7.19], [-0.0, 4.78, 9.02], [1.69, 3.61, 9.03], [-5.07, 7.16, 10.74], [0.0, 1.19, 10.72], [0.0, 0.0, 12.41], [1.69, 3.59, 12.41], [1.69, 2.39, 14.1], [0.0, 1.2, 14.1], [0.0, 0.0, 15.79], [1.69, 3.59, 15.79], [-5.07, 7.17, 17.48], [0.0, 1.2, 17.48], [-0.0, 4.78, 19.17], [1.69, 3.59, 19.17], [1.69, 2.39, 20.86], [0.0, 1.2, 20.86], [0.0, 0.0, 22.55], [1.69, 3.59, 22.55], [-5.07, 7.17, 24.24], [-0.0, 1.2, 24.24], [3.38, 4.78, 25.95], [1.69, 3.58, 25.93], [1.67, 2.37, 27.59], [0.0, 1.17, 27.69], [-3.34, 9.45, 29.36], [1.65, 3.54, 29.35], [-1.69, 2.12, 7.72], [-0.0, 5.9, 7.19], [-3.38, 4.78, 9.02], [-1.69, 3.61, 9.03], [-1.69, 2.38, 10.74], [0.0, 5.97, 10.72], [0.0, 4.78, 12.41], [-1.69, 3.59, 12.41], [-1.69, 2.39, 14.1], [0.0, 5.98, 14.1], [0.0, 4.78, 15.79], [-1.69, 3.59, 15.79], [-1.69, 2.39, 17.48], [0.0, 5.98, 17.48], [-3.38, 4.78, 19.17], [-1.69, 3.59, 19.17], [-1.69, 2.39, 20.86], [0.0, 5.98, 20.86], [0.0, 4.78, 22.55], [-1.69, 3.59, 22.55], [-1.69, 2.39, 24.24], [-0.0, 5.98, 24.24], [0.02, 4.78, 25.9], [-1.68, 3.6, 25.91], [-1.67, 2.38, 27.57], [0.03, 6.01, 27.55], [-0.0, 4.9, 29.21], [-1.68, 3.7, 29.2], [0.89, 5.96, 40.81], [-0.8, 3.57, 40.81], [-3.33, 3.57, 40.81], [-1.64, 5.96, 40.81], [-2.49, 4.77, 38.89], [-0.8, 7.16, 38.89], [0.05, 4.77, 38.89], [-1.64, 2.38, 38.89], [0.89, 5.96, 36.98], [-0.8, 3.57, 36.98], [-3.33, 3.57, 36.98], [-1.64, 5.96, 36.98], [-2.49, 4.77, 35.06], [-0.8, 7.16, 35.06], [0.05, 4.77, 35.06], [-1.64, 2.38, 35.06], [0.89, 5.96, 33.15], [-0.8, 3.57, 33.15], [-3.33, 3.57, 33.15], [-1.64, 5.96, 33.15], [-2.49, 4.77, 31.23], [-0.8, 7.16, 31.23], [0.05, 4.77, 31.23], [-1.64, 2.38, 31.23], [-2.49, 8.35, 40.81], [-4.18, 5.96, 40.81], [0.05, 1.18, 40.81], [1.74, 3.57, 40.81], [0.89, 2.38, 38.89], [2.58, 4.77, 38.89], [-3.33, 7.16, 38.89], [-5.02, 4.77, 38.89], [-2.49, 8.35, 36.98], [-4.18, 5.96, 36.98], [0.05, 1.18, 36.98], [1.74, 3.57, 36.98], [0.89, 2.38, 35.06], [2.58, 4.77, 35.06], [-3.33, 7.16, 35.06], [-5.02, 4.77, 35.06], [-2.49, 8.35, 33.15], [-4.18, 5.96, 33.15], [0.05, 1.18, 33.15], [1.74, 3.57, 33.15], [0.89, 2.38, 31.23], [2.58, 4.77, 31.23], [-3.33, 7.16, 31.23], [-5.02, 4.77, 31.23]], "relaxed_positions_A": [[-1.69, 6.9, 7.72], [-3.38, 5.9, 7.19], [-3.38, 9.56, 9.02], [-5.07, 3.61, 9.03], [-1.69, 7.16, 10.74], [-3.38, 5.97, 10.72], [-3.38, 4.78, 12.41], [-1.69, 8.37, 12.41], [-1.69, 7.17, 14.1], [-3.38, 5.98, 14.1], [-3.38, 4.78, 15.79], [-5.07, 3.59, 15.79], [-1.69, 7.17, 17.48], [-3.38, 5.98, 17.48], [-3.38, 9.56, 19.17], [-5.07, 3.59, 19.17], [-1.69, 7.17, 20.86], [-3.38, 5.98, 20.86], [-3.38, 4.78, 22.55], [-5.07, 3.59, 22.55], [-1.69, 7.17, 24.24], [-3.38, 5.98, 24.24], [-3.37, 4.79, 25.93], [-1.68, 8.38, 25.92], [-1.67, 7.19, 27.59], [-3.37, 6.02, 27.59], [-3.35, 4.92, 29.27], [-1.66, 8.39, 29.3], [-5.07, 6.9, 7.72], [-0.0, 1.12, 7.19], [-0.0, 4.78, 9.02], [1.69, 3.61, 9.03], [-5.07, 7.16, 10.74], [0.0, 1.19, 10.72], [0.0, 0.0, 12.41], [1.69, 3.59, 12.41], [1.69, 2.39, 14.1], [0.0, 1.2, 14.1], [0.0, 0.0, 15.79], [1.69, 3.59, 15.79], [-5.07, 7.17, 17.48], [0.0, 1.2, 17.48], [0.0, 4.78, 19.17], [1.69, 3.59, 19.17], [1.69, 2.39, 20.86], [0.0, 1.2, 20.86], [0.0, 0.0, 22.55], [1.69, 3.59, 22.55], [-5.07, 7.17, 24.24], [0.0, 1.2, 24.24], [3.37, 4.76, 25.94], [1.67, 3.58, 25.92], [1.67, 2.33, 27.54], [-0.04, 1.14, 27.66], [-3.32, 9.86, 29.59], [1.41, 3.23, 29.34], [-1.69, 2.12, 7.72], [-0.0, 5.9, 7.19], [-3.38, 4.78, 9.02], [-1.69, 3.61, 9.03], [-1.69, 2.38, 10.74], [0.0, 5.97, 10.72], [0.0, 4.78, 12.41], [-1.69, 3.59, 12.41], [-1.69, 2.39, 14.1], [0.0, 5.98, 14.1], [0.0, 4.78, 15.79], [-1.69, 3.59, 15.79], [-1.69, 2.39, 17.48], [0.0, 5.98, 17.48], [-3.38, 4.78, 19.17], [-1.69, 3.59, 19.17], [-1.69, 2.39, 20.86], [0.0, 5.98, 20.86], [0.0, 4.78, 22.55], [-1.69, 3.59, 22.55], [-1.69, 2.39, 24.24], [0.0, 5.98, 24.24], [-0.0, 4.79, 25.94], [-1.68, 3.59, 25.93], [-1.68, 2.38, 27.59], [0.02, 5.98, 27.65], [0.05, 4.79, 29.32], [-1.7, 3.64, 29.24], [0.2, 5.56, 40.97], [-1.49, 3.17, 40.97], [-4.03, 3.17, 40.97], [-2.34, 5.56, 40.97], [-3.18, 4.36, 39.06], [-1.49, 6.75, 39.06], [-0.65, 4.36, 39.06], [-2.34, 1.97, 39.06], [0.2, 5.56, 37.14], [-1.49, 3.17, 37.14], [-4.03, 3.17, 37.14], [-2.34, 5.56, 37.14], [-3.18, 4.37, 35.17], [-1.5, 6.74, 35.17], [-0.65, 4.36, 35.19], [-2.34, 1.97, 35.2], [0.2, 5.55, 33.22], [-1.49, 3.17, 33.22], [-4.04, 3.15, 33.23], [-2.34, 5.55, 33.18], [-3.23, 4.27, 31.11], [-1.45, 6.79, 31.14], [-0.64, 4.4, 31.35], [-2.34, 1.96, 31.33], [-3.18, 7.95, 40.97], [-4.87, 5.56, 40.97], [-0.65, 0.78, 40.97], [1.04, 3.17, 40.97], [0.2, 1.97, 39.06], [1.89, 4.36, 39.06], [-4.03, 6.75, 39.06], [-5.72, 4.36, 39.06], [-3.18, 7.95, 37.14], [-4.87, 5.56, 37.14], [-0.65, 0.78, 37.14], [1.04, 3.17, 37.14], [0.2, 1.98, 35.17], [1.88, 4.36, 35.16], [-4.03, 6.75, 35.2], [-5.72, 4.36, 35.18], [-3.21, 7.91, 33.24], [-4.84, 5.59, 33.24], [-0.65, 0.8, 33.22], [1.05, 3.16, 33.17], [0.18, 1.89, 30.98], [1.95, 4.52, 31.06], [-3.99, 6.68, 31.19], [-5.77, 4.39, 31.51]], "largest_force_eV_per_A": 0.017}, "run_times": ["structure search with the learned potential PET-MAD and D3 (132 atoms): 212 s on 16 vCPUs (AMD EPYC).", "r²SCAN+rVV10 potentials and edges of a bulk crystal in our DFT code (2 atoms): 4 s on 16 vCPUs (AMD EPYC).", "HSE06 band edges of a bulk crystal in our DFT code (2 atoms): 8 s on 16 vCPUs (Intel Xeon).", "r²SCAN+rVV10 relaxation of a slab in our DFT code, 4 runs (48 to 132 atoms): 96 to 3,855 s each on 16 vCPUs (AMD EPYC).", "r²SCAN+rVV10 single point of a slab in our DFT code (132 atoms): 501 s on 60 vCPUs (Intel Xeon).", "r²SCAN+rVV10 single point of a slab in our DFT code, 2 runs (48 to 84 atoms): 114 to 256 s each on 16 vCPUs (AMD EPYC)."]}